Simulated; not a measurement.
{"series": "The size of Cd on a site of Si in crystals with a gap, at the charge -2", "what_changes": "the host", "about": "These values are gathered from the members' own records, and the series may have further members that aren't given here. A pair of members is compared in the methods that have both. The methods disagree on it if two put it in opposite orders, each by more than any stated margin, and it's otherwise too close to tell if one is within that margin. Signs are counted likewise. A percentage is null where the mean size is within the margin. Agreement between methods doesn't show that they're right.", "quantities": [{"quantity": "the relaxation volume with the Fermi level tied to the valence band's edge, in Å³", "methods_and_checks": ["Plane-wave PAW DFT, from supercells' stresses, with each method on its own lattice. Against measurements, and as a share of their mean size, HSE06 missed the volumes of 12 dopants in Si, Ge, GaAs and diamond by 20% on average, the pressure shifts of 16 levels in Si, Ge, GaAs and InP by 19%, and the traceless dipoles of 6 defects in Si and diamond by 26%, with every clear sign right. Most of those levels' shifts are largely the band's own. No other host was checked, and so no oxide or nitride."], "members": [{"member": "4H-SiC", "HSE06": 11.7, "DD-r²SCAN": 11.8, "r²SCAN": 11.7}, {"member": "SiGe ordered as zinc blende", "HSE06": 12.1, "DD-r²SCAN": 11.7, "r²SCAN": 11.6}, {"member": "silicon", "HSE06": 9.8, "DD-r²SCAN": 9.5, "r²SCAN": 9.4}, {"member": "α-quartz", "note": "This volume may depend on the supercell."}, {"member": "β-Si3N4", "HSE06": 16.1, "DD-r²SCAN": 15.9, "r²SCAN": 16.2}]}]}